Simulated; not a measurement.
{"material": "Fd-3m MgAl₂O₄(110) on Cmce P(010)", "family": "junctions of semiconductors and insulators", "design": {"substrate": "P", "film": "MgAl2O4", "fit": 1}, "method": "One abrupt interface between two stoichiometric slabs in vacuum, at 0 K, with the film strained to the substrate. Indices are on the axes of each space group's standard setting. Each crystal was relaxed beforehand in r²SCAN+rVV10 in VASP. The learned potential PET-MAD ranked its faces and endings, and with D3 chose the arrangement, and but for magnetic metals and some other magnets set the film's thinning and inner displacements and each slab's far face, which DFT holds as they are. r²SCAN+rVV10 in our DFT code (PAW, 480 eV, dipole correction) relaxed up to 6 Å on each side of the interface, and the same atoms of each slab alone, for up to three pairs of endings. The values are those of the pair with the highest work of separation less the cost of its two cuts, which is the potential's less what the bare slabs gain in DFT. Band edges are those of the unstrained bulk crystals in HSE06, plus any spin–orbit shift from r²SCAN in VASP, lined up by the atoms' potentials in each slab's middle, and followed to the interface along any field there.", "check_against_measurements": {"summary": "The valence offsets were compared with published measurements on 103 pairs, whatever face was measured, and the conduction offsets on 40, many of them derived from measured gaps. They were 0.91 and 0.93 eV off (root mean square). Half of the valence offsets were within 0.38 eV, but 19 missed by over 1 eV, and the worst by 3.9 eV. Sorted afterwards, those with a face that is said to be made neutral by a partly filled plane, or with a warning of a field, did no better than predicting no change, and those with a gap of over 6 eV were about 1.2 eV off. The work and the dipole are unchecked. About a fifth of the library was added after this comparison: most of its magnets, ordered alloys and semimetals, every crystal of over 24 atoms, and those with Pr, Nd or a noble gas.", "properties": {"valence offset": {"bar": "missed, with a mean error in a change of 0.92 eV, against a bar of 0.35 and 1.76 for predicting no change", "least_change_taken_as_resolved": "0.95 eV"}, "conduction offset": {"bar": "missed, with a mean error in a change of 0.70 eV, against a bar of 0.35 and 1.42 for predicting no change", "least_change_taken_as_resolved": "0.95 eV"}}}, "known_limit": "Our DFT code often warns that a k-mesh, which is shifted off Γ, lacks the crystal's symmetry. For 107 bulk crystals with that warning, the HSE06 gaps were within 0.1 eV of VASP's. Its effect on the slabs is untested.", "warnings": ["Nothing tests how far the two crystals would react in time, or whether this interface could be grown. Other faces, endings or oxygen contents can give very different values."], "caution": "Some of these results are doubtful; see the notes after them.", "substrate": {"formula": "P", "space_group": "Cmce", "lattice_lengths_A": [3.287, 10.659, 4.484], "face": "(010)", "cells_in_the_ending": 1, "outer_planes_before_relaxing": "P₂, P₂ at 2.1 Å", "hse06_gap_eV": 0.39, "r2scan_rvv10_gap_without_spin_orbit_coupling_eV": 0.01, "spin_orbit_coupling_included": false, "bare_ionisation_energy_eV": 4.66, "bare_electron_affinity_eV": 4.26}, "film": {"formula": "MgAl2O4", "space_group": "Fd-3m", "lattice_lengths_A": [8.062, 8.062, 8.062], "face": "(110)", "cells_in_the_ending": 1, "outer_planes_before_relaxing": "AlO, O at 0.3 Å, Mg₂Al₂O₄ at 1.6 Å, Al₂O₂ at 2.9 Å (the cut goes through a plane of Al₂O₂, and leaves it partly filled, with AlO)", "on_the_relaxed_bare_face": "each element's outermost atom lies at a depth of 0.0 Å for O, 0.3 Å for Al and 1.2 Å for Mg", "note": "The lattice lengths are the unstrained crystal's, and the bare levels the strained film's.", "hse06_gap_eV": 7.27, "r2scan_rvv10_gap_without_spin_orbit_coupling_eV": 6.22, "spin_orbit_coupling_included": false, "bare_ionisation_energy_eV": 8.1, "bare_electron_affinity_eV": 0.83}, "fit": "1 cell of MgAl₂O₄(110) on 3 of P(010), with [1-10] along [10-1], in 44.2 Å² and 158 atoms; the film is strained by −0.1% and −3.7% in the plane and +1.1% along its normal", "values": {"valence_offset_eV": -2.87, "conduction_offset_eV": 4.01, "work_of_separation_J_per_m2": 0.41, "shortest_distance_across_A": 2.66, "interface_dipole_eV": 0.57, "alignment": "straddling (type I), with the lower conduction edge in P and the higher valence edge in P"}, "standard_errors": {}, "definitions": {"valence_offset_eV": "The film's valence edge less the substrate's.", "conduction_offset_eV": "The film's conduction edge less the substrate's.", "work_of_separation_J_per_m2": "The energy to part the interface into two relaxed slabs, with the film still strained.", "shortest_distance_across_A": "The shortest distance between an atom of the substrate and one of the film.", "interface_dipole_eV": "How far joining raises the film's levels against the substrate's, from where a common vacuum level puts them."}, "search": ["the learned potential PET-MAD, with D3's dispersion, relaxed 32 placings, and has a work of separation of 0.48 J/m² for this one", "P ends, before relaxing and in one cell of its face, in P₂, P₂ at 2.1 Å", "MgAl₂O₄ ends, before relaxing and in one cell of its face, in AlO, O at 0.3 Å, Mg₂Al₂O₄ at 1.6 Å, Al₂O₂ at 2.9 Å (the cut goes through a plane of Al₂O₂, and leaves it partly filled, with AlO)"], "other_endings": [], "bonding": "shortest distance across 2.66 Å (Al–P, the film's atom first); contacts within 1.17 times their covalent radii and 0.7 Å of both atoms' shortest: Al–P 2.3 per nm² at 2.66 Å", "structure": {"cell_A": [[3.287, 4.484, 0.0], [-6.574, 4.484, 0.0], [0.0, 0.0, 60.48]], "symbols": "P P P P P P P P P P P P P P P P P P P P P P P P P P P P P P P P P P P P P P P P P P P P P P P P P P P P P P P P P P P P O Al O Mg Mg Al Al O O O O O O Al Al O O Mg Mg Al Al O O O O O O Al Al O O Mg Mg Al Al O O O O O O Al Al O O Mg Mg Al Al O O O O O O Al Al O O Mg Mg Al Al O O O O O O Al Al O O Mg Mg Al Al O O O O O O Al Al O O Mg Mg Al Al O O O O O Al O", "substrate_atoms": 60, "positions_from_the_learned_potential_A": [[-1.65, 6.38, 7.31], [-3.3, 4.92, 7.31], [-1.65, 7.16, 9.4], [-3.3, 8.62, 9.4], [-3.29, 6.34, 12.62], [-1.64, 4.87, 12.62], [-3.29, 7.11, 14.73], [-4.93, 4.1, 14.73], [-1.64, 6.34, 17.95], [-3.29, 4.87, 17.95], [-1.64, 7.11, 20.06], [-3.29, 8.58, 20.06], [-3.29, 6.34, 23.28], [-1.64, 4.87, 23.28], [-3.29, 7.11, 25.39], [-4.93, 4.1, 25.39], [-1.64, 6.21, 28.6], [-3.29, 4.75, 28.63], [-1.68, 6.95, 30.7], [-3.27, 8.49, 30.68], [-4.94, 6.38, 7.31], [-0.01, 0.44, 7.31], [1.64, 2.67, 9.4], [-0.01, 4.14, 9.4], [-0.0, 1.85, 12.62], [-4.93, 4.87, 12.62], [0.0, 2.63, 14.73], [1.64, 4.1, 14.73], [-4.93, 6.34, 17.95], [-0.0, 0.39, 17.95], [1.64, 2.63, 20.06], [0.0, 4.1, 20.06], [-0.0, 1.85, 23.28], [-4.93, 4.87, 23.28], [0.0, 2.63, 25.39], [1.64, 4.1, 25.39], [-4.9, 6.24, 28.53], [0.02, 0.31, 28.59], [1.66, 2.55, 30.6], [0.04, 4.03, 30.65], [-1.65, 1.89, 7.31], [-0.01, 4.92, 7.31], [-1.65, 2.67, 9.4], [-3.3, 4.14, 9.4], [-0.0, 6.34, 12.62], [1.64, 4.87, 12.62], [-3.29, 2.63, 14.73], [-1.64, 4.1, 14.73], [-1.64, 1.85, 17.95], [-0.0, 4.87, 17.95], [-1.64, 2.63, 20.06], [-3.29, 4.1, 20.06], [-0.0, 6.34, 23.28], [1.64, 4.87, 23.28], [-3.29, 2.63, 25.39], [-1.64, 4.1, 25.39], [-1.62, 1.77, 28.64], [0.03, 4.77, 28.56], [-1.57, 2.52, 30.76], [-3.3, 3.91, 30.73], [-1.6, 4.13, 53.17], [-3.26, 4.47, 52.84], [-4.74, 5.48, 52.96], [-0.84, 2.78, 51.95], [-0.89, 5.74, 51.9], [-5.76, 4.49, 51.69], [-4.31, 6.6, 51.53], [-2.76, 5.56, 51.48], [0.95, 3.27, 51.6], [-4.24, 3.24, 51.99], [-0.75, 0.88, 51.75], [-4.87, 5.32, 50.32], [-3.37, 7.82, 50.55], [1.62, 4.46, 50.41], [-3.25, 4.43, 50.12], [-1.75, 3.34, 50.17], [0.06, 5.48, 50.19], [-2.49, 7.27, 48.89], [0.77, 1.58, 48.8], [-0.79, 4.38, 48.86], [-2.46, 2.13, 48.87], [-1.02, 0.96, 48.87], [-3.93, 3.32, 48.83], [0.84, 3.45, 48.84], [-2.45, 5.37, 48.78], [0.09, 5.45, 47.57], [-1.73, 3.33, 47.57], [-3.28, 4.39, 47.42], [1.65, 4.39, 47.41], [-3.37, 7.81, 47.26], [-4.84, 5.45, 47.26], [-0.83, 2.75, 45.97], [-0.81, 6.02, 45.97], [-5.75, 4.39, 45.97], [-4.11, 6.63, 45.97], [-2.63, 5.45, 45.97], [1.0, 3.33, 45.97], [-4.1, 3.43, 45.97], [-0.82, 0.86, 45.97], [-4.84, 5.45, 44.69], [-3.37, 7.81, 44.69], [1.65, 4.39, 44.53], [-3.28, 4.39, 44.53], [-1.73, 3.33, 44.37], [0.09, 5.45, 44.37], [-2.47, 7.24, 43.09], [0.84, 1.54, 43.09], [-0.82, 4.39, 43.09], [-2.46, 2.15, 43.09], [-0.99, 0.96, 43.09], [-3.93, 3.33, 43.09], [0.83, 3.43, 43.09], [-2.46, 5.35, 43.09], [0.09, 5.45, 41.81], [-1.73, 3.33, 41.81], [-3.28, 4.39, 41.65], [1.65, 4.39, 41.65], [-3.37, 7.81, 41.49], [-4.84, 5.45, 41.49], [-0.83, 2.75, 40.21], [-0.81, 6.02, 40.21], [-5.75, 4.39, 40.21], [-4.11, 6.63, 40.21], [-2.63, 5.45, 40.21], [1.0, 3.33, 40.21], [-4.1, 3.43, 40.21], [-0.82, 0.86, 40.21], [-4.84, 5.45, 38.93], [-3.37, 7.81, 38.93], [1.65, 4.39, 38.77], [-3.28, 4.39, 38.77], [-1.73, 3.33, 38.61], [0.09, 5.45, 38.61], [-2.48, 7.25, 37.3], [0.77, 1.58, 37.39], [-0.8, 4.39, 37.32], [-2.46, 2.14, 37.32], [-1.02, 0.96, 37.33], [-3.93, 3.31, 37.35], [0.84, 3.45, 37.35], [-2.46, 5.36, 37.38], [0.06, 5.48, 36.01], [-1.74, 3.34, 36.03], [-3.26, 4.39, 36.0], [1.62, 4.46, 35.79], [-3.35, 7.83, 35.65], [-4.86, 5.35, 35.89], [-0.82, 2.79, 34.3], [-0.87, 5.78, 34.3], [-5.76, 4.52, 34.54], [-4.29, 6.61, 34.68], [-2.76, 5.6, 34.66], [0.98, 3.28, 34.59], [-4.13, 3.31, 34.3], [-0.75, 0.9, 34.47], [-4.79, 5.48, 33.29], [-3.24, 4.51, 33.26], [-1.52, 4.16, 33.11]], "relaxed_positions_A": [[-1.65, 6.38, 7.31], [-3.3, 4.92, 7.31], [-1.65, 7.16, 9.4], [-3.3, 8.62, 9.4], [-3.29, 6.34, 12.62], [-1.64, 4.87, 12.62], [-3.29, 7.11, 14.73], [-4.93, 4.1, 14.73], [-1.64, 6.34, 17.95], [-3.29, 4.87, 17.95], [-1.64, 7.11, 20.06], [-3.29, 8.58, 20.06], [-3.29, 6.34, 23.28], [-1.64, 4.87, 23.28], [-3.29, 7.11, 25.39], [-4.93, 4.1, 25.39], [-1.67, 6.2, 28.58], [-3.32, 4.74, 28.6], [-1.7, 6.96, 30.69], [-3.31, 8.47, 30.71], [-4.94, 6.38, 7.31], [-0.01, 0.44, 7.31], [1.64, 2.67, 9.4], [-0.01, 4.14, 9.4], [0.0, 1.85, 12.62], [-4.93, 4.87, 12.62], [0.0, 2.63, 14.73], [1.64, 4.1, 14.73], [-4.93, 6.34, 17.95], [0.0, 0.39, 17.95], [1.64, 2.63, 20.06], [0.0, 4.1, 20.06], [0.0, 1.85, 23.28], [-4.93, 4.87, 23.28], [0.0, 2.63, 25.39], [1.64, 4.1, 25.39], [-4.93, 6.24, 28.53], [-0.01, 0.29, 28.6], [1.63, 2.53, 30.64], [0.01, 4.02, 30.69], [-1.65, 1.89, 7.31], [-0.01, 4.92, 7.31], [-1.65, 2.67, 9.4], [-3.3, 4.14, 9.4], [0.0, 6.34, 12.62], [1.64, 4.87, 12.62], [-3.29, 2.63, 14.73], [-1.64, 4.1, 14.73], [-1.64, 1.85, 17.95], [0.0, 4.87, 17.95], [-1.64, 2.63, 20.06], [-3.29, 4.1, 20.06], [0.0, 6.34, 23.28], [1.64, 4.87, 23.28], [-3.29, 2.63, 25.39], [-1.64, 4.1, 25.39], [-1.65, 1.76, 28.61], [0.0, 4.75, 28.57], [-1.62, 2.51, 30.74], [-3.32, 3.91, 30.71], [-1.58, 4.14, 53.21], [-3.24, 4.47, 52.87], [-4.73, 5.49, 52.99], [-0.82, 2.78, 51.98], [-0.87, 5.74, 51.93], [-5.74, 4.49, 51.72], [-4.29, 6.6, 51.56], [-2.75, 5.56, 51.51], [0.97, 3.27, 51.63], [-4.22, 3.24, 52.02], [-0.73, 0.88, 51.79], [-4.86, 5.33, 50.35], [-3.35, 7.82, 50.58], [1.64, 4.46, 50.44], [-3.24, 4.43, 50.15], [-1.74, 3.35, 50.2], [0.07, 5.48, 50.22], [-2.47, 7.28, 48.92], [0.79, 1.58, 48.84], [-0.77, 4.38, 48.9], [-2.45, 2.14, 48.91], [-1.0, 0.96, 48.91], [-3.91, 3.32, 48.86], [0.85, 3.45, 48.87], [-2.44, 5.38, 48.81], [0.11, 5.45, 47.61], [-1.71, 3.33, 47.61], [-3.27, 4.39, 47.45], [1.66, 4.39, 47.45], [-3.35, 7.82, 47.29], [-4.82, 5.45, 47.29], [-0.81, 2.76, 46.01], [-0.79, 6.03, 46.01], [-5.73, 4.39, 46.01], [-4.09, 6.63, 46.01], [-2.62, 5.45, 46.01], [1.01, 3.33, 46.01], [-4.09, 3.43, 46.01], [-0.8, 0.86, 46.01], [-4.82, 5.45, 44.73], [-3.35, 7.81, 44.72], [1.66, 4.39, 44.57], [-3.27, 4.39, 44.57], [-1.71, 3.33, 44.41], [0.11, 5.45, 44.41], [-2.46, 7.24, 43.12], [0.85, 1.54, 43.13], [-0.8, 4.39, 43.12], [-2.45, 2.15, 43.12], [-0.97, 0.97, 43.12], [-3.92, 3.33, 43.12], [0.85, 3.43, 43.13], [-2.45, 5.35, 43.13], [0.11, 5.45, 41.84], [-1.71, 3.33, 41.84], [-3.27, 4.39, 41.68], [1.66, 4.39, 41.68], [-3.35, 7.82, 41.53], [-4.82, 5.45, 41.52], [-0.81, 2.76, 40.24], [-0.79, 6.03, 40.24], [-5.73, 4.39, 40.24], [-4.09, 6.63, 40.24], [-2.62, 5.45, 40.24], [1.01, 3.33, 40.24], [-4.09, 3.43, 40.24], [-0.8, 0.86, 40.24], [-4.82, 5.45, 38.96], [-3.35, 7.81, 38.96], [1.66, 4.39, 38.8], [-3.27, 4.39, 38.8], [-1.71, 3.33, 38.64], [0.11, 5.45, 38.64], [-2.47, 7.26, 37.33], [0.79, 1.58, 37.42], [-0.78, 4.39, 37.35], [-2.45, 2.14, 37.35], [-1.0, 0.96, 37.34], [-3.91, 3.32, 37.37], [0.86, 3.45, 37.37], [-2.45, 5.36, 37.41], [0.08, 5.48, 36.03], [-1.72, 3.34, 36.05], [-3.25, 4.4, 36.03], [1.64, 4.46, 35.81], [-3.33, 7.84, 35.67], [-4.84, 5.36, 35.9], [-0.81, 2.79, 34.33], [-0.85, 5.78, 34.32], [-5.74, 4.52, 34.55], [-4.28, 6.61, 34.69], [-2.73, 5.6, 34.68], [0.99, 3.29, 34.6], [-4.12, 3.31, 34.33], [-0.73, 0.9, 34.48], [-4.76, 5.49, 33.29], [-3.23, 4.51, 33.3], [-1.51, 4.15, 33.11]], "largest_force_eV_per_A": 0.074}, "notes_on_the_results": {"warnings": ["r²SCAN all but closes P's gap, so its edges are less sure.", "MgAl₂O₄'s bare levels, and so the dipole, are those of its partly filled plane, and may be far from a real surface's. So may the line-up, where the crystals hardly bond."]}, "run_times": ["structure search with the learned potential PET-MAD and D3 (158 atoms): 574 s on 16 vCPUs (AMD EPYC).", "r²SCAN+rVV10 potentials and edges of a bulk crystal in our DFT code, 2 runs (4 to 14 atoms): 4 to 6 s each on 16 vCPUs (AMD EPYC).", "HSE06 band edges of a bulk crystal in our DFT code, 2 runs (4 to 14 atoms): 7 to 11 s each on 16 vCPUs (AMD EPYC, Intel Xeon).", "r²SCAN+rVV10 relaxation of a slab in our DFT code, 3 runs (60 to 158 atoms): 41 to 717 s each on 16 vCPUs (Intel Xeon).", "r²SCAN+rVV10 single point of a slab in our DFT code, 3 runs (60 to 158 atoms): 41 to 187 s each on 16 vCPUs (Intel Xeon)."]}